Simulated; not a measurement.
{"material": "P6/mmm NbAu₂(10-10) on P-1 HfZrO₄(110) [baddeleyite (110)]", "family": "metals on semiconductors and insulators", "design": {"substrate": "HfZrO4", "film": "NbAu2", "fit": 1}, "method": "One abrupt interface between two stoichiometric slabs in vacuum, at 0 K, with the film strained to the substrate. Indices are on the axes of each space group's standard setting. Each crystal was relaxed beforehand in r²SCAN+rVV10 in VASP. The learned potential PET-MAD ranked its faces and endings, and with D3 chose the arrangement, and but for magnetic metals and some other magnets set the film's thinning and inner displacements and each slab's far face, which DFT holds as they are. r²SCAN+rVV10 in our DFT code (PAW, 480 eV, dipole correction) relaxed up to 6 Å on each side of the interface, and the same atoms of each slab alone, for up to three pairs of endings. The values are those of the pair with the highest work of separation less the cost of its two cuts, which is the potential's less what the bare slabs gain in DFT. Band edges are those of the unstrained bulk crystals in HSE06, plus any spin–orbit shift from r²SCAN in VASP, lined up by the atoms' potentials in each slab's middle, and followed to the interface along any field there.", "check_against_measurements": {"summary": "The barriers were compared with published measurements on 249 pairs, whatever face was measured and with a pair's two barriers related by its measured gap, and were 0.45 eV off for electrons and 0.53 for holes (root mean square), with the largest misses on wide gaps. Their differences between two substrates under one metal beat predicting none, though for electrons only narrowly without the gaps of over 5 eV, but those between two metals on one substrate didn't: they were 0.44 eV off against 0.38, though 70% of those measured at 0.2 eV or more had the right sign. The works were compared with those of 62 pairs, mostly from liquid drops on ceramics or glass and then raised by 28% (the median by which the solid metals' calculated surface energies exceed their liquids' measured surface tensions), and were 0.76 J/m² too high on average, most of all on nitrides, SiC and diamond, and their differences were worse than predicting none (1.04 against 0.54 J/m²). The dipole is unchecked. Where two metals' barriers were calculated to differ by 0.65 eV or more, the measured difference was typically a third of that, so a ranking of metals is the calculation's, and may not hold in real contacts. The 25 electron barriers that were calculated at 0.6 eV or less, with 1.5 eV or more for holes, were 0.5 eV too low on average. About a fifth of the library was added after this comparison: most of its magnets, ordered alloys and semimetals, every crystal of over 24 atoms, and those with Pr, Nd or a noble gas. Eleven electron barriers with those metals, seven of them Cr's, were then 0.77 eV off, or 0.43 without Cr on BN, which was 2.2 eV too low. Three more were stopped unfinished.", "properties": {"electron barrier": {"bar": "missed, with an error in a change of substrate of 0.63 eV, against a bar of 0.40 and 1.31 for predicting no change", "least_change_taken_as_resolved": "0.65 eV"}, "hole barrier": {"bar": "missed, with an error in a change of substrate of 0.80 eV, against a bar of 0.40 and 1.71 for predicting no change", "least_change_taken_as_resolved": "0.8 eV"}}, "failed": {"a barrier's change between two metals on one substrate": "an error of 0.44 eV, against a bar of 0.40 and 0.38 for predicting no change", "work of separation": "an error in a change of 1.04 J/m², against a bar of 0.45 and 0.54 for predicting no change"}}, "known_limit": "Against measurements of liquid metals on crystals with a gap, this method's works of separation did worse than predicting no change. They are those of ideal, clean faces, and can be many times the measured ones, above all on diamond, SiC and nitrides.", "warnings": ["HfZrO₄ is a small ordered cell, which stands for a crystal whose mixed atoms are usually disordered. Its gap and band edges may differ from a random one's by a few tenths of an eV.", "Nothing tests how far the two crystals would react in time, or whether this interface could be grown. Other faces, endings or oxygen contents can give very different values."], "substrate": {"formula": "HfZrO4", "space_group": "P-1", "lattice_lengths_A": [5.118, 5.194, 5.295], "face": "(110)", "cells_in_the_ending": 1, "outer_planes_before_relaxing": "ZrO₃, Hf at 0.5 Å, O at 0.8 Å, O at 1.5 Å", "on_the_relaxed_bare_face": "each element's outermost atom lies at a depth of 0.0 Å for O, 0.4 Å for Zr and 0.5 Å for Hf", "hse06_gap_eV": 5.37, "r2scan_rvv10_gap_without_spin_orbit_coupling_eV": 4.29, "spin_orbit_coupling_included": true, "bare_ionisation_energy_eV": 6.95, "bare_electron_affinity_eV": 1.58}, "film": {"formula": "NbAu2", "space_group": "P6/mmm", "lattice_lengths_A": [4.65, 4.65, 2.733], "face": "(10-10)", "cells_in_the_ending": 1, "outer_planes_before_relaxing": "Nb, Au at 1.3 Å, Au at 2.7 Å", "on_the_relaxed_bare_face": "each element's outermost atom lies at a depth of 0.0 Å for Nb and 0.9 Å for Au", "note": "The lattice lengths are the unstrained crystal's, and the bare levels the strained film's.", "bare_work_function_eV": 3.98}, "fit": "3 cells of NbAu₂(10-10) on 1 of HfZrO₄(110), with [1-21-3] along [001], in 38.3 Å² and 87 atoms; the film is strained by +3.8% and −3.2% in the plane and +0.6% along its normal", "values": {"electron_barrier_eV": 1.27, "hole_barrier_eV": 4.1, "work_of_separation_J_per_m2": 2.51, "shortest_distance_across_A": 2.07, "interface_dipole_eV": 1.13}, "standard_errors": {}, "definitions": {"electron_barrier_eV": "The substrate's conduction edge less the Fermi level.", "hole_barrier_eV": "The Fermi level less the substrate's valence edge.", "work_of_separation_J_per_m2": "The energy to part the interface into two relaxed slabs, with the film still strained.", "shortest_distance_across_A": "The shortest distance between an atom of the substrate and one of the film.", "interface_dipole_eV": "How far joining raises the film's levels against the substrate's, from where a common vacuum level puts them."}, "search": ["the learned potential PET-MAD, with D3's dispersion, relaxed 30 placings of 3 pairs of endings, and has a work of separation of 2.81 J/m² for this one", "HfZrO₄ ends, before relaxing and in one cell of its face, in ZrO₃, Hf at 0.5 Å, O at 0.8 Å, O at 1.5 Å", "NbAu₂ ends, before relaxing and in one cell of its face, in Nb, Au at 1.3 Å, Au at 2.7 Å", "HfZrO₄'s indices are on its ordered cell's axes, and its (110) is the (110) face of its parent baddeleyite"], "other_endings": ["in the same DFT with NbAu₂ ending in Au, Nb at 1.3 Å, Au at 2.7 Å, which ranks 0.95 J/m² behind: electron barrier 2.46 eV, hole barrier 2.91 eV, dipole +1.30 eV and work of separation 1.32 J/m², with a bare work function of 5.34 eV for NbAu₂ and Au–O nearest across (its joined cell's furthest atom, of Au, moved 2.12 Å; less sure, for a rearranged joined cell)", "in the same DFT with NbAu₂ ending in Au, Au at 1.3 Å, Nb at 2.7 Å, which ranks 1.30 J/m² behind: electron barrier 2.05 eV, hole barrier 3.32 eV, dipole +0.51 eV and work of separation 1.09 J/m², with a bare work function of 4.14 eV for NbAu₂ and Au–O nearest across (its joined cell's furthest atom, of Au, moved 1.50 Å; less sure, for a rearranged joined cell and a rearranged bare slab)"], "bonding": "shortest distance across 2.07 Å (Nb–O, the film's atom first); contacts within 1.17 times their covalent radii and 0.7 Å of both atoms' shortest: Nb–O 10.4 per nm² at 2.07–2.30 Å, Nb–Zr 2.6 per nm² at 2.84 Å, Au–Hf 2.6 per nm² at 3.12 Å, Au–Zr 2.6 per nm² at 3.25 Å", "structure": {"cell_A": [[5.295, 0.0, 0.0], [0.821, 7.237, 0.0], [0.0, 0.0, 43.2]], "symbols": "O O O Zr Hf O O Hf Zr O O O O O O Zr Hf O O Hf Zr O O O O O O Zr Hf O O Hf Zr O O O O O O Zr Hf O O Hf Zr O O O O O O Zr Hf O O Hf Zr O O O Au Au Nb Au Au Nb Au Au Nb Au Au Nb Au Au Nb Au Au Nb Au Au Nb Au Au Nb Au Au Nb", "substrate_atoms": 60, "positions_from_the_learned_potential_A": [[2.57, 4.17, 7.09], [5.08, 4.26, 7.14], [2.28, 7.14, 7.21], [3.9, 2.58, 7.45], [3.81, 5.89, 7.6], [4.04, 0.48, 7.42], [0.28, 2.27, 8.57], [1.25, 4.07, 8.71], [0.43, 0.23, 8.85], [2.9, 2.7, 9.1], [5.28, 5.78, 9.17], [2.65, 5.69, 9.29], [1.61, 0.66, 10.64], [4.25, 0.75, 10.71], [1.25, 3.63, 10.79], [3.89, 6.22, 10.95], [2.96, 2.38, 11.14], [3.89, 4.19, 11.39], [5.63, 5.94, 12.11], [0.4, 0.52, 12.42], [5.63, 3.95, 12.61], [2.97, 6.56, 12.73], [4.4, 2.16, 12.82], [1.75, 2.22, 12.87], [1.61, 4.41, 14.28], [4.26, 4.47, 14.33], [0.39, 0.07, 14.42], [3.03, 2.68, 14.54], [2.96, 6.11, 14.73], [3.02, 0.68, 15.04], [4.8, 2.43, 15.73], [5.68, 4.24, 16.05], [4.79, 0.43, 16.23], [2.14, 3.04, 16.35], [4.38, 5.88, 16.45], [1.74, 5.94, 16.5], [0.78, 0.89, 17.9], [3.43, 0.95, 17.95], [5.67, 3.79, 18.05], [3.02, 6.4, 18.17], [2.13, 2.59, 18.35], [3.01, 4.4, 18.66], [4.8, 6.15, 19.34], [4.84, 0.73, 19.64], [4.78, 4.15, 19.83], [2.16, 6.79, 20.02], [3.53, 2.35, 20.14], [0.9, 2.45, 20.16], [0.77, 4.63, 21.49], [3.45, 4.61, 21.56], [4.76, 0.24, 21.62], [2.18, 2.95, 21.78], [2.06, 6.3, 21.98], [2.01, 0.98, 22.41], [4.11, 2.58, 23.28], [4.92, 4.47, 23.33], [3.76, 0.51, 23.38], [1.63, 3.81, 23.65], [3.45, 5.91, 23.66], [0.81, 6.34, 23.76], [1.84, 5.96, 36.11], [3.74, 7.16, 34.69], [2.59, 4.75, 33.4], [3.74, 7.16, 32.03], [4.82, 1.13, 30.68], [4.49, 5.96, 29.33], [1.85, 5.93, 28.01], [3.77, 7.17, 26.49], [2.53, 4.7, 25.32], [4.82, 1.13, 36.11], [1.43, 2.33, 34.69], [1.1, 7.16, 33.4], [1.43, 2.33, 32.03], [3.33, 3.55, 30.68], [2.18, 1.13, 29.35], [4.83, 1.15, 28.04], [1.46, 2.31, 26.48], [1.16, 7.14, 25.65], [3.33, 3.55, 36.11], [5.24, 4.75, 34.69], [4.08, 2.34, 33.4], [5.23, 4.75, 32.03], [1.84, 5.96, 30.68], [0.68, 3.54, 29.35], [3.33, 3.57, 28.01], [5.23, 4.74, 26.44], [4.11, 2.39, 25.54]], "relaxed_positions_A": [[2.57, 4.17, 7.09], [5.08, 4.26, 7.14], [2.28, 7.14, 7.21], [3.9, 2.58, 7.45], [3.81, 5.89, 7.6], [4.04, 0.48, 7.42], [0.28, 2.27, 8.57], [1.25, 4.07, 8.71], [0.43, 0.23, 8.85], [2.9, 2.7, 9.1], [5.28, 5.78, 9.17], [2.65, 5.69, 9.29], [1.61, 0.66, 10.64], [4.25, 0.75, 10.71], [1.25, 3.63, 10.79], [3.89, 6.22, 10.95], [2.96, 2.38, 11.14], [3.89, 4.19, 11.39], [5.63, 5.94, 12.11], [0.4, 0.52, 12.42], [5.63, 3.95, 12.61], [2.97, 6.56, 12.73], [4.4, 2.16, 12.82], [1.75, 2.22, 12.87], [1.61, 4.41, 14.28], [4.26, 4.47, 14.33], [0.39, 0.07, 14.42], [3.03, 2.68, 14.54], [2.96, 6.11, 14.73], [3.02, 0.68, 15.04], [4.8, 2.43, 15.73], [5.68, 4.24, 16.05], [4.79, 0.43, 16.23], [2.14, 3.04, 16.35], [4.38, 5.88, 16.45], [1.74, 5.94, 16.5], [0.78, 0.89, 17.9], [3.43, 0.95, 17.95], [5.67, 3.79, 18.05], [3.02, 6.4, 18.17], [2.13, 2.59, 18.35], [3.01, 4.4, 18.66], [4.83, 6.14, 19.3], [4.84, 0.73, 19.67], [4.77, 4.15, 19.85], [2.18, 6.8, 20.01], [3.54, 2.36, 20.12], [0.91, 2.45, 20.15], [0.77, 4.62, 21.49], [3.46, 4.63, 21.54], [4.75, 0.22, 21.6], [2.19, 2.96, 21.82], [2.06, 6.3, 21.98], [1.98, 0.99, 22.4], [4.13, 2.58, 23.25], [4.94, 4.48, 23.37], [3.74, 0.5, 23.4], [1.66, 3.84, 23.64], [3.44, 5.91, 23.64], [0.8, 6.36, 23.72], [1.9, 5.93, 36.13], [3.8, 7.13, 34.71], [2.65, 4.72, 33.42], [3.8, 7.13, 32.05], [4.88, 1.11, 30.7], [4.54, 5.94, 29.32], [1.9, 5.9, 28.04], [3.81, 7.15, 26.51], [2.58, 4.71, 25.41], [4.88, 1.11, 36.13], [1.49, 2.31, 34.71], [1.16, 7.14, 33.42], [1.49, 2.31, 32.05], [3.38, 3.52, 30.7], [2.23, 1.11, 29.33], [4.88, 1.13, 28.05], [1.5, 2.3, 26.49], [1.2, 7.09, 25.62], [3.39, 3.52, 36.13], [5.29, 4.72, 34.71], [4.14, 2.31, 33.42], [5.29, 4.72, 32.05], [1.89, 5.93, 30.7], [0.73, 3.51, 29.33], [3.37, 3.54, 28.03], [5.26, 4.73, 26.46], [4.14, 2.37, 25.5]], "largest_force_eV_per_A": 0.065}, "run_times": ["structure search with the learned potential PET-MAD and D3 (87 atoms): 188 s on 16 vCPUs (AMD EPYC).", "r²SCAN+rVV10 potentials and edges of a bulk crystal in our DFT code (12 atoms): 6 s on 16 vCPUs (AMD EPYC).", "HSE06 band edges of a bulk crystal in our DFT code (12 atoms): 9 s on 16 vCPUs (AMD EPYC).", "r²SCAN+rVV10 relaxation of a slab in our DFT code, 7 runs (27 to 87 atoms): 42 to 381 s each on 16 vCPUs (AMD EPYC, Intel Xeon).", "r²SCAN+rVV10 single point of a slab in our DFT code, 7 runs (27 to 87 atoms): 24 to 320 s each on 16 vCPUs (AMD EPYC, Intel Xeon)."]}